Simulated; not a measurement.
{"series": "Reactions of Hf(CH3O)3Cp, by its Hf–Cp, at models of a dielectric's sites", "what_changes": "the site", "about": "These values are gathered from the members' own records, and the series may have further members that aren't given here. A pair of members is compared in the methods that have both. The methods disagree on it if two put it in opposite orders, each by more than any stated margin, and it's otherwise too close to tell if one is within that margin. Signs are counted likewise. A percentage is null where the mean size is within the margin. Agreement between methods doesn't show that they're right.", "quantities": [{"quantity": "the reaction's enthalpy at 298 K, in kJ/mol", "methods_and_checks": ["Single points in def2-TZVPD in PySCF, on ωB97X-D3(BJ) structures (or in a few cases ωB97X-V's) that the learned potential OrbMol-v2 proposed, with harmonic thermal terms. Each is one reaction of free molecules in the gas, which was listed by rule, and the pair may react faster in another way. Against measurements on small molecules, ωB97M-V missed three of our five marks. Its reaction enthalpies are off by 7 kJ/mol on average (8%) in 27 cases with no transition metal, which passed, and by 20 (24%) in 14 with one, which missed. Its 16 rates of abstraction are off threefold on average, which passed. Its 12 other rates are off twentyfold, and their changes between like cases by 106%, which missed. The worst are its only two of transition metals: Ti(NMe2)4 with NH3 is ten million times too slow, for no known reason, and Fe(CO)4 with H2, which changes spin, 20,000 times too fast. Its 20 activation energies are off by 7 kJ/mol (42%), which missed. In that order CCSD(T), which lacks that Ti case, is off by 6%, 16%, elevenfold, eightfold and 21%. Four more cases have no calculated rate. Nearly all the rates are of silanes and germanes, and none is of Mo, W, Ru, Rh or Ir, nor of an exchange between centres, a silylation, an addition to an oxo or a transfer of O. The second reactant is a small molecule that stands for one site of a surface, and its other groups only cap the bonds that would go on into the solid. It's free in the gas, so it lacks the solid's stiffness, crowding and neighbouring sites, and a cap that bends round and binds can set a value or a trend. Each molecule is taken as a monomer, though some dimerise, as many of Al's do. No site's model was checked against a measurement on a surface. So a small difference between two sites may be chance."], "members": [{"member": "a carbosilane ring of two Si (a low-k SiOCH, as cyclo[CH2SiH2CH2SiH2]), at its Si–C: Hf(CH3O)3Cp + cyclo[CH2SiH2CH2SiH2] → Hf(CH2SiH2CH2SiH2(cyclo[CHCHCHCHCH]))(CH3O)3 (Cp is cyclopentadienyl, C5H5)", "ωB97M-V": 33.2, "PW6B95-D3(BJ)": 40.3, "PBE0-D3(BJ)": 31.5, "r²SCAN-D4": 34.4}, {"member": "a geminal silanol (silica, as Si(OH)2(OSiH3)2), at its H–OSi(OH)(OSiH3)2: Hf(CH3O)3Cp + Si(OH)2(OSiH3)2 → Hf(OSi(OH)(OSiH3)2)(CH3O)3 + CpH (Cp is cyclopentadienyl, C5H5)", "ωB97M-V": -21.3, "PW6B95-D3(BJ)": -21.4, "PBE0-D3(BJ)": -18.5, "r²SCAN-D4": -21.0}, {"member": "a hydride (silica, as SiH(OSiH3)3), at its H–Si(OSiH3)3: Hf(CH3O)3Cp + SiH(OSiH3)3 → Hf(Si(OSiH3)3)(CH3O)3 + CpH (Cp is cyclopentadienyl, C5H5)", "ωB97M-V": 179.3, "PW6B95-D3(BJ)": 176.4, "PBE0-D3(BJ)": 168.2, "r²SCAN-D4": 178.1}, {"member": "a hydride (silica, as SiH(OSiH3)3), at its Si–H: Hf(CH3O)3Cp + SiH(OSiH3)3 → HfH(CH3O)3 + Si(OSiH3)3(cyclo[CHCHCHCHCH]) (Cp is cyclopentadienyl, C5H5)", "ωB97M-V": 130.1, "PW6B95-D3(BJ)": 140.1, "PBE0-D3(BJ)": 128.9, "r²SCAN-D4": 131.9}, {"member": "a hydride on nitride (silicon nitride, as SiH(NH2)3), at its Si–H: Hf(CH3O)3Cp + SiH(NH2)3 → HfH(CH3O)3 + Si(NH2)3(cyclo[CHCHCHCHCH]) (Cp is cyclopentadienyl, C5H5)", "ωB97M-V": 140.7, "PW6B95-D3(BJ)": 150.9, "PBE0-D3(BJ)": 139.1, "r²SCAN-D4": 141.9}, {"member": "a lone silanol, in its smallest model (silica, as SiH3OH), at its H–OSiH3: Hf(CH3O)3Cp + SiH3OH → Hf(OSiH3)(CH3O)3 + CpH (Cp is cyclopentadienyl, C5H5)", "ωB97M-V": -16.2, "PW6B95-D3(BJ)": -12.1, "PBE0-D3(BJ)": -13.5, "r²SCAN-D4": -18.0}, {"member": "a pair of neighbouring silanols (silica, as HOSiH2OSiH2OH), at its H–OSiH2OSiH2OH: Hf(CH3O)3Cp + HOSiH2OSiH2OH → Hf(OSiH2OSiH2OH)(CH3O)3 + CpH (Cp is cyclopentadienyl, C5H5)", "note": "In the product the new group has bent back and binds the metal again (Hf–O 2.41 Å, order 0.27), which lowers its enthalpy and entropy. A surface may not allow that, unless it's by a neighbouring group of the site itself.", "ωB97M-V": -52.1, "PW6B95-D3(BJ)": -44.1, "PBE0-D3(BJ)": -44.9, "r²SCAN-D4": -53.7}, {"member": "a phenolic hydroxyl (an oxidised carbon mask, or a resist, as C6H5OH), at its H–OC6H5: Hf(CH3O)3Cp + C6H5OH → Hf(OC6H5)(CH3O)3 + CpH (Cp is cyclopentadienyl, C5H5)", "note": "Its own record has doubts.", "ωB97M-V": 2.8, "PW6B95-D3(BJ)": 6.0, "PBE0-D3(BJ)": 4.2, "r²SCAN-D4": 1.0}, {"member": "a silanol beside a fluoride (silica, as SiF(OH)(OSiH3)2), at its H–OSiF(OSiH3)2: Hf(CH3O)3Cp + SiF(OH)(OSiH3)2 → Hf(OSiF(OSiH3)2)(CH3O)3 + CpH (Cp is cyclopentadienyl, C5H5)", "ωB97M-V": -22.6, "PW6B95-D3(BJ)": -23.6, "PBE0-D3(BJ)": -18.1, "r²SCAN-D4": -21.8}, {"member": "a silanol beside a methyl (a low-k SiOCH, as Si(OH)(CH3)(OSiH3)2), at its H–OSi(CH3)(OSiH3)2: Hf(CH3O)3Cp + Si(OH)(CH3)(OSiH3)2 → Hf(OSi(CH3)(OSiH3)2)(CH3O)3 + CpH (Cp is cyclopentadienyl, C5H5)", "ωB97M-V": -22.7, "PW6B95-D3(BJ)": -23.5, "PBE0-D3(BJ)": -18.0, "r²SCAN-D4": -22.2}, {"member": "a silanol on nitride (silicon nitride, as Si(OH)(NH2)3), at its H–OSi(NH2)3: Hf(CH3O)3Cp + Si(OH)(NH2)3 → Hf(OSi(NH2)3)(CH3O)3 + CpH (Cp is cyclopentadienyl, C5H5)", "note": "In the product the new group has bent back and binds the metal again (Hf–N 2.44 Å, order 0.32), which lowers its enthalpy and entropy. A surface may not allow that, unless it's by a neighbouring group of the site itself.", "ωB97M-V": -22.0, "PW6B95-D3(BJ)": -14.5, "PBE0-D3(BJ)": -18.2, "r²SCAN-D4": -23.2}, {"member": "a silanone, which is an Si=O (silica, as Si(O)(OSiH3)2), at its Si–O: Hf(CH3O)3Cp + Si(O)(OSiH3)2 → Hf(OSi(OSiH3)2(cyclo[CHCHCHCHCH]))(CH3O)3 (Cp is cyclopentadienyl, C5H5)", "ωB97M-V": -248.5, "PW6B95-D3(BJ)": -243.8, "PBE0-D3(BJ)": -251.1, "r²SCAN-D4": -245.9}, {"member": "a silazane ring of two Si (silicon nitride, as cyclo[NHSiH2NHSiH2]), at its H–cyclo[NSiH2NHSiH2]: Hf(CH3O)3Cp + cyclo[NHSiH2NHSiH2] → Hf(cyclo[NSiH2NHSiH2])(CH3O)3 + CpH (Cp is cyclopentadienyl, C5H5)", "note": "Its own record has doubts.", "ωB97M-V": 49.9, "PW6B95-D3(BJ)": 53.7, "PBE0-D3(BJ)": 48.8, "r²SCAN-D4": 48.1}, {"member": "a silazane ring of two Si (silicon nitride, as cyclo[NHSiH2NHSiH2]), at its Si–N: Hf(CH3O)3Cp + cyclo[NHSiH2NHSiH2] → Hf(NHSiH2NHSiH2(cyclo[CHCHCHCHCH]))(CH3O)3 (Cp is cyclopentadienyl, C5H5)", "note": "In the product the new group has bent back and binds the metal again (Hf–N 2.45 Å, order 0.28), which lowers its enthalpy and entropy. A surface may not allow that, unless it's by a neighbouring group of the site itself. Its own record has other doubts.", "ωB97M-V": -24.8, "PW6B95-D3(BJ)": -13.1, "PBE0-D3(BJ)": -27.5, "r²SCAN-D4": -25.0}, {"member": "a siloxane ring of three Si (silica, as cyclo[OSiH2OSiH2OSiH2]), at its Si–O: Hf(CH3O)3Cp + cyclo[OSiH2OSiH2OSiH2] → Hf(OSiH2OSiH2OSiH2(cyclo[CHCHCHCHCH]))(CH3O)3 (Cp is cyclopentadienyl, C5H5)", "note": "In the product the new group has bent back and binds the metal again (Hf–O 2.43 Å, order 0.19), which lowers its enthalpy and entropy. A surface may not allow that, unless it's by a neighbouring group of the site itself.", "ωB97M-V": 25.4, "PW6B95-D3(BJ)": 34.0, "PBE0-D3(BJ)": 24.9, "r²SCAN-D4": 25.8}, {"member": "a siloxane ring of two Si (silica, as cyclo[OSiH2OSiH2]), at its Si–O: Hf(CH3O)3Cp + cyclo[OSiH2OSiH2] → Hf(OSiH2OSiH2(cyclo[CHCHCHCHCH]))(CH3O)3 (Cp is cyclopentadienyl, C5H5)", "ωB97M-V": -76.4, "PW6B95-D3(BJ)": -71.9, "PBE0-D3(BJ)": -80.3, "r²SCAN-D4": -80.2}, {"member": "an amino group (silicon nitride, as Si(NH2)4), at its H–NHSi(NH2)3: Hf(CH3O)3Cp + Si(NH2)4 → Hf(NHSi(NH2)3)(CH3O)3 + CpH (Cp is cyclopentadienyl, C5H5)", "note": "In the product the new group has bent back and binds the metal again (Hf–N 2.40 Å, order 0.34), which lowers its enthalpy and entropy. A surface may not allow that, unless it's by a neighbouring group of the site itself.", "ωB97M-V": 28.7, "PW6B95-D3(BJ)": 36.8, "PBE0-D3(BJ)": 31.0, "r²SCAN-D4": 30.6}, {"member": "an amino group (silicon nitride, as Si(NH2)4), at its Si–NH2: Hf(CH3O)3Cp + Si(NH2)4 → Hf(CH3O)3(NH2) + Si(NH2)3(cyclo[CHCHCHCHCH]) (Cp is cyclopentadienyl, C5H5)", "ωB97M-V": 129.4, "PW6B95-D3(BJ)": 135.2, "PBE0-D3(BJ)": 124.1, "r²SCAN-D4": 126.1}, {"member": "an imide bridge (silicon nitride, as SiH3NHSiH3), at its H–N(SiH3)2: Hf(CH3O)3Cp + SiH3NHSiH3 → Hf(N(SiH3)2)(CH3O)3 + CpH (Cp is cyclopentadienyl, C5H5)", "ωB97M-V": 49.3, "PW6B95-D3(BJ)": 52.1, "PBE0-D3(BJ)": 48.4, "r²SCAN-D4": 46.1}, {"member": "an oxygen vacancy, which is an Si–Si bond (silica, as Si(OH)3(Si(OH)3)), at its Si–Si(OH)3: Hf(CH3O)3Cp + Si(OH)3(Si(OH)3) → Hf(Si(OH)3)(CH3O)3 + Si(OH)3(cyclo[CHCHCHCHCH]) (Cp is cyclopentadienyl, C5H5)", "note": "Its own record has doubts.", "ωB97M-V": 136.3, "PW6B95-D3(BJ)": 145.0, "PBE0-D3(BJ)": 136.0, "r²SCAN-D4": 140.0}, {"member": "boron's hydroxyl (silica, as B(OH)(OSiH3)2), at its H–OB(OSiH3)2: Hf(CH3O)3Cp + B(OH)(OSiH3)2 → Hf(OB(OSiH3)2)(CH3O)3 + CpH (Cp is cyclopentadienyl, C5H5)", "note": "Its own record has doubts.", "ωB97M-V": -1.5, "PW6B95-D3(BJ)": 1.6, "PBE0-D3(BJ)": 0.9, "r²SCAN-D4": -2.1}], "agreement": {"margin": 4.0, "all methods": {"on_each_member's_sign": {"agree": 19, "disagree": 0, "too_close_to_tell": 2}, "on_each_pair's_order": {"agree": 190, "disagree": 3, "too_close_to_tell": 17}}, "PW6B95-D3(BJ) against ωB97M-V": {"on_each_member's_sign": {"agree": 19, "disagree": 0, "too_close_to_tell": 2}, "on_each_pair's_order": {"agree": 194, "disagree": 0, "too_close_to_tell": 16}, "mean_difference": 5.1, "mean_absolute_difference_as_percent_of_the_mean_size": 8.3, "mean_absolute_difference_in_changes_between_members_as_percent_of_their_mean_size": 4.6}, "PBE0-D3(BJ) against ωB97M-V": {"on_each_member's_sign": {"agree": 19, "disagree": 0, "too_close_to_tell": 2}, "on_each_pair's_order": {"agree": 194, "disagree": 0, "too_close_to_tell": 16}, "mean_difference": -0.0524, "mean_absolute_difference_as_percent_of_the_mean_size": 4.6, "mean_absolute_difference_in_changes_between_members_as_percent_of_their_mean_size": 4.4}, "r²SCAN-D4 against ωB97M-V": {"on_each_member's_sign": {"agree": 19, "disagree": 0, "too_close_to_tell": 2}, "on_each_pair's_order": {"agree": 192, "disagree": 0, "too_close_to_tell": 18}, "mean_difference": -0.29, "mean_absolute_difference_as_percent_of_the_mean_size": 2.5, "mean_absolute_difference_in_changes_between_members_as_percent_of_their_mean_size": 2.3}}}, {"quantity": "the enthalpy of the fastest path's highest saddle over the free reactants at 298 K, in kJ/mol", "methods_and_checks": ["Single points in def2-TZVPD in PySCF, on ωB97X-D3(BJ) structures (or in a few cases ωB97X-V's) that the learned potential OrbMol-v2 proposed, with harmonic thermal terms. Each is one reaction of free molecules in the gas, which was listed by rule, and the pair may react faster in another way. Against measurements on small molecules, ωB97M-V missed three of our five marks. Its reaction enthalpies are off by 7 kJ/mol on average (8%) in 27 cases with no transition metal, which passed, and by 20 (24%) in 14 with one, which missed. Its 16 rates of abstraction are off threefold on average, which passed. Its 12 other rates are off twentyfold, and their changes between like cases by 106%, which missed. The worst are its only two of transition metals: Ti(NMe2)4 with NH3 is ten million times too slow, for no known reason, and Fe(CO)4 with H2, which changes spin, 20,000 times too fast. Its 20 activation energies are off by 7 kJ/mol (42%), which missed. In that order CCSD(T), which lacks that Ti case, is off by 6%, 16%, elevenfold, eightfold and 21%. Four more cases have no calculated rate. Nearly all the rates are of silanes and germanes, and none is of Mo, W, Ru, Rh or Ir, nor of an exchange between centres, a silylation, an addition to an oxo or a transfer of O. The second reactant is a small molecule that stands for one site of a surface, and its other groups only cap the bonds that would go on into the solid. It's free in the gas, so it lacks the solid's stiffness, crowding and neighbouring sites, and a cap that bends round and binds can set a value or a trend. Each molecule is taken as a monomer, though some dimerise, as many of Al's do. No site's model was checked against a measurement on a surface. So a small difference between two sites may be chance."]}]}